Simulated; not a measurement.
{"series": "Pairs of Ca on a site of Ga with a defect between the sites in β-Ga2O3, at the charge 0", "what_changes": "the partner", "about": "These values are gathered from the members' own records, and the series may have further members that aren't given here. A pair of members is compared in the methods that have both. The methods disagree on it if two put it in opposite orders, each by more than any stated margin, and it's otherwise too close to tell if one is within that margin. Signs are counted likewise. A percentage is null where the mean size is within the margin. Agreement between methods doesn't show that they're right.", "quantities": [{"quantity": "the relaxation volume, in Å³", "methods_and_checks": ["Plane-wave PAW DFT, from supercells' stresses, with each method on its own lattice. Against measurements, and as a share of their mean size, HSE06 missed the volumes of 12 dopants in Si, Ge, GaAs and diamond by 20% on average, the pressure shifts of 16 levels in Si, Ge, GaAs and InP by 19%, and the traceless dipoles of 6 defects in Si and diamond by 26%, with every clear sign right. Most of those levels' shifts are largely the band's own. No other host was checked, and so no oxide or nitride."], "members": [{"member": "an interstitial Ga", "HSE06": 32.2, "DD-r²SCAN": 31.2, "r²SCAN": 32.1}, {"member": "an interstitial H", "HSE06": 13.3, "DD-r²SCAN": 13.2, "r²SCAN": 13.2, "HSEsol": 12.7}, {"member": "an interstitial Li", "HSE06": 18.4, "DD-r²SCAN": 18.2, "r²SCAN": 18.6, "HSEsol": 18.0}], "agreement": {"margin": 0.7, "all methods": {"on_each_member's_sign": {"agree": 3, "disagree": 0}, "on_each_pair's_order": {"agree": 3, "disagree": 0}}, "DD-r²SCAN against HSE06": {"on_each_member's_sign": {"agree": 3, "disagree": 0}, "on_each_pair's_order": {"agree": 3, "disagree": 0}, "mean_difference": -0.433, "mean_absolute_difference_as_percent_of_the_mean_size": 2.0, "mean_absolute_difference_in_changes_between_members_as_percent_of_their_mean_size": 4.8}, "r²SCAN against HSE06": {"on_each_member's_sign": {"agree": 3, "disagree": 0}, "on_each_pair's_order": {"agree": 3, "disagree": 0}, "mean_difference": 0.0, "mean_absolute_difference_as_percent_of_the_mean_size": 0.6, "mean_absolute_difference_in_changes_between_members_as_percent_of_their_mean_size": 1.6}, "HSEsol against HSE06": {"on_each_member's_sign": {"agree": 2, "disagree": 0}, "on_each_pair's_order": {"agree": 1, "disagree": 0}, "mean_difference": -0.5, "mean_absolute_difference_as_percent_of_the_mean_size": 3.2, "mean_absolute_difference_in_changes_between_members_as_percent_of_their_mean_size": 3.9}}}]}